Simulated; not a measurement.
{"material": "Pnna GeAsSe(001) on P-42₁m BaS₃(001)", "family": "junctions of semiconductors and insulators", "design": {"substrate": "BaS3", "film": "GeAsSe", "fit": 1}, "method": "One abrupt interface between two stoichiometric slabs in vacuum, at 0 K, with the film strained to the substrate. Each crystal was relaxed beforehand in r²SCAN+rVV10 in VASP. The learned potential PET-MAD ranked its faces and endings, and with D3 chose the arrangement, and but for a ferromagnet set the film's thinning and inner displacements and each slab's far face, which DFT holds as they are. r²SCAN+rVV10 in our DFT code (PAW, 480 eV, dipole correction) relaxed up to 6 Å on each side of the interface, and the same atoms of each slab alone, for up to three pairs of endings. The values are those of the pair with the highest work of separation less what its two cuts cost in the potential. Band edges are those of the unstrained bulk crystals in HSE06, plus any spin–orbit shift from r²SCAN in VASP, lined up by the atoms' potentials in each slab's middle, and followed to the interface along any field there.", "check_against_measurements": {"summary": "The valence offsets were compared with published measurements on 103 pairs, whatever face was measured, and the conduction offsets on 40, many of them derived from measured gaps. They were 0.91 and 0.93 eV off (root mean square). Half of the valence offsets were within 0.38 eV, but 19 missed by over 1 eV, and the worst by 3.9 eV. Sorted afterwards, those with a face that is said to be made neutral by a partly filled plane, or with a warning of a field, did no better than predicting no change, and those with a gap of over 6 eV were about 1.2 eV off. The work and the dipole are unchecked. About a fifth of the library was added after this comparison: most of its magnets, ordered alloys and semimetals, every crystal of over 24 atoms, and those with Pr, Nd or a noble gas.", "properties": {"valence offset": {"bar": "missed, with a mean error in a change of 0.92 eV, against a bar of 0.35 and 1.76 for predicting no change", "least_change_taken_as_resolved": "0.95 eV"}, "conduction offset": {"bar": "missed, with a mean error in a change of 0.70 eV, against a bar of 0.35 and 1.42 for predicting no change", "least_change_taken_as_resolved": "0.95 eV"}}}, "known_limit": "An outer plane is only partly filled on BaS₃(001) (which keeps S₂ of a plane of S₄). Such a face's bare levels may be far from a real surface's, and so may the line-up where the crystals hardly bond. The comparison with measurements didn't count these among its partly filled polar planes.", "warnings": ["Nothing tests whether the two crystals would react, or whether this interface could be grown. Other faces, endings or oxygen contents can give very different values."], "substrate": {"formula": "BaS3", "space_group": "P-42_1m", "lattice_lengths_A": [6.869, 6.869, 4.164], "face": "(001)", "cells_in_the_ending": 1, "outer_planes_before_relaxing": "S₂, S at 1.1 Å, Ba₂ at 2.0 Å, S at 2.9 Å", "hse06_gap_eV": 2.45, "spin_orbit_coupling_included": true, "bare_ionisation_energy_eV": 6.48, "bare_electron_affinity_eV": 4.03}, "film": {"formula": "GeAsSe", "space_group": "Pnna", "lattice_lengths_A": [5.091, 10.189, 11.843], "face": "(001)", "cells_in_the_ending": 1, "outer_planes_before_relaxing": "As₂Se₂, Ge₃ at 1.6 Å, Ge at 1.8 Å", "hse06_gap_eV": 2.28, "spin_orbit_coupling_included": true, "bare_ionisation_energy_eV": 5.87, "bare_electron_affinity_eV": 3.59}, "fit": "2 cells of GeAsSe(001) on 2 of BaS₃(001), with [100] along [110], in 94.4 Å² and 176 atoms; the film is strained by −4.6% and −4.7% in the plane and +4.7% along its normal", "values": {"valence_offset_eV": 0.61, "conduction_offset_eV": 0.44, "work_of_separation_J_per_m2": 0.19, "shortest_distance_across_A": 3.36, "interface_dipole_eV": 0.01, "alignment": "staggered (type II), with the lower conduction edge in BaS₃ and the higher valence edge in GeAsSe"}, "standard_errors": {}, "definitions": {"valence_offset_eV": "The film's valence edge less the substrate's.", "conduction_offset_eV": "The film's conduction edge less the substrate's.", "work_of_separation_J_per_m2": "The energy to part the interface into two relaxed slabs, with the film still strained.", "shortest_distance_across_A": "The shortest distance between an atom of the substrate and one of the film.", "interface_dipole_eV": "How far joining raises the film's levels against the substrate's, from where a common vacuum level puts them."}, "search": ["the learned potential PET-MAD, with D3's dispersion, relaxed 32 placings, and has a work of separation of 0.18 J/m² for this one", "BaS₃ ends, before relaxing and in one cell of its face, in S₂, S at 1.1 Å, Ba₂ at 2.0 Å, S at 2.9 Å", "GeAsSe ends, before relaxing and in one cell of its face, in As₂Se₂, Ge₃ at 1.6 Å, Ge at 1.8 Å"], "other_endings": [], "bonding": "shortest distance across 3.36 Å (Se–S, the film's atom first); contacts within 1.17 times their covalent radii and 0.7 Å of both atoms' shortest: none", "structure": {"cell_A": [[6.869, 6.869, 0.0], [-6.869, 6.869, 0.0], [0.0, 0.0, 60.48]], "symbols": "S S S Ba Ba S S S S S S Ba Ba S S S S S S Ba Ba S S S S S S Ba Ba S S S S S S Ba Ba S S S S S S Ba Ba S S S S S S Ba Ba S S S S S S Ba Ba S S S S S S Ba Ba S S S S S S Ba Ba S S S Se Se As As Ge Ge Ge Ge As As Se Se Se Se As As Ge Ge Ge Ge As As Se Se Se Se As As Ge Ge Ge Ge As As Se Se Se Se As As Ge Ge Ge Ge As As Se Se Se Se As As Ge Ge Ge Ge As As Se Se Se Se As As Ge Ge Ge Ge As As Se Se Se Se As As Ge Ge Ge Ge As As Se Se Se Se As As Ge Ge Ge Ge As As Se Se", "substrate_atoms": 80, "positions_from_the_learned_potential_A": [[1.2, 4.65, 7.55], [-1.22, 9.1, 7.54], [-0.01, 3.44, 8.71], [-0.0, 0.01, 9.4], [3.43, 3.44, 9.4], [-3.43, 6.87, 10.27], [-4.67, 8.11, 11.37], [4.67, 5.63, 11.37], [1.24, 4.68, 11.63], [-1.25, 9.06, 11.64], [-0.0, 3.43, 12.75], [0.0, 0.0, 13.61], [3.43, 3.43, 13.61], [-3.43, 6.87, 14.48], [-4.67, 8.1, 15.6], [4.67, 5.64, 15.6], [1.23, 4.67, 15.79], [-1.23, 9.07, 15.79], [0.0, 3.43, 16.91], [0.0, 0.0, 17.78], [3.43, 3.43, 17.78], [-3.43, 6.87, 18.64], [-4.67, 8.1, 19.76], [4.67, 5.64, 19.76], [1.23, 4.67, 19.95], [-1.23, 9.07, 19.95], [0.0, 3.43, 21.08], [0.0, 0.0, 21.94], [3.43, 3.43, 21.94], [-3.43, 6.86, 22.79], [-4.67, 8.11, 23.92], [4.68, 5.63, 23.92], [1.25, 4.66, 24.19], [-1.25, 9.06, 24.19], [0.0, 3.42, 25.29], [-6.84, 6.88, 26.16], [3.45, 3.46, 26.16], [-3.4, 6.83, 26.81], [-4.6, 8.07, 27.98], [4.67, 5.7, 27.99], [1.2, 11.52, 7.55], [-1.22, 2.23, 7.54], [-0.01, 10.31, 8.71], [-0.0, 6.88, 9.4], [-3.44, 3.44, 9.4], [3.44, 6.87, 10.27], [2.2, 8.11, 11.37], [-2.19, 5.63, 11.37], [1.24, 11.54, 11.63], [-1.25, 2.19, 11.64], [-0.0, 10.3, 12.75], [0.0, 6.87, 13.61], [3.43, 10.3, 13.61], [3.43, 6.87, 14.48], [2.2, 8.1, 15.6], [-2.2, 5.64, 15.6], [1.23, 11.53, 15.79], [-1.23, 2.2, 15.79], [0.0, 10.3, 16.91], [0.0, 6.87, 17.78], [3.43, 10.3, 17.78], [3.43, 6.87, 18.64], [2.2, 8.1, 19.76], [-2.2, 5.64, 19.76], [1.23, 11.53, 19.95], [-1.23, 2.2, 19.95], [0.0, 10.3, 21.08], [0.0, 6.87, 21.94], [3.43, 10.3, 21.94], [3.44, 6.87, 22.79], [2.19, 8.11, 23.91], [-2.19, 5.61, 23.91], [1.23, 11.54, 24.19], [-1.24, 2.18, 24.19], [-0.01, 10.3, 25.29], [-0.02, 6.85, 26.11], [3.42, 10.26, 26.13], [3.41, 6.88, 26.83], [2.15, 8.08, 27.97], [-2.17, 5.58, 27.94], [1.67, 2.03, 52.94], [-1.8, 8.05, 52.94], [1.67, 7.98, 52.72], [1.63, 5.52, 52.71], [-3.49, 8.47, 51.41], [-0.19, 8.33, 51.24], [3.5, 5.18, 51.23], [-0.07, 5.04, 51.05], [-0.55, 10.2, 49.76], [-3.01, 10.18, 49.75], [0.37, 3.34, 49.52], [-0.5, 6.74, 49.52], [1.23, 8.45, 46.71], [2.07, 5.05, 46.71], [-4.72, 8.45, 46.5], [-2.26, 8.48, 46.5], [1.65, 6.75, 45.17], [1.78, 3.45, 45.01], [-1.91, 6.62, 45.0], [-1.79, 10.19, 44.83], [-0.08, 3.81, 43.51], [-0.06, 6.27, 43.51], [-0.09, 9.74, 43.3], [3.38, 3.78, 43.31], [1.67, 2.06, 40.51], [-1.81, 8.02, 40.51], [1.66, 7.98, 40.29], [1.64, 5.52, 40.3], [-3.5, 8.48, 38.98], [-0.2, 8.33, 38.81], [3.5, 5.17, 38.81], [-0.07, 5.04, 38.63], [-0.55, 10.21, 37.32], [-3.01, 10.17, 37.32], [0.36, 3.34, 37.1], [-0.49, 6.74, 37.09], [1.19, 8.47, 34.28], [2.08, 5.06, 34.29], [-4.74, 8.48, 34.07], [-2.28, 8.49, 34.05], [1.65, 6.76, 32.76], [1.77, 3.47, 32.58], [-1.93, 6.6, 32.6], [-1.8, 10.19, 32.38], [-0.1, 3.82, 31.1], [-0.06, 6.28, 31.1], [-0.09, 9.76, 30.85], [3.36, 3.77, 30.86], [5.1, 5.46, 52.94], [1.64, 11.48, 52.94], [-1.76, 4.55, 52.72], [-1.8, 2.09, 52.71], [-0.06, 11.91, 51.41], [-3.63, 4.9, 51.24], [0.06, 1.74, 51.23], [3.36, 8.47, 51.05], [-3.98, 6.76, 49.76], [-6.45, 6.74, 49.75], [3.8, 6.77, 49.52], [2.93, 10.17, 49.52], [-2.21, 5.02, 46.71], [-1.36, 1.62, 46.71], [-1.29, 11.89, 46.5], [1.17, 11.92, 46.5], [-1.78, 3.32, 45.17], [5.21, 6.88, 45.01], [1.52, 10.05, 45.0], [-5.22, 6.75, 44.83], [3.36, 7.24, 43.51], [3.38, 9.7, 43.51], [-3.52, 6.3, 43.3], [-0.05, 0.35, 43.31], [5.1, 5.5, 40.51], [1.63, 11.45, 40.51], [-1.77, 4.54, 40.29], [-1.8, 2.09, 40.3], [-0.07, 11.91, 38.98], [-3.63, 4.9, 38.81], [0.06, 1.74, 38.81], [3.37, 8.47, 38.63], [-3.98, 6.77, 37.32], [-6.44, 6.74, 37.32], [3.8, 6.77, 37.1], [2.94, 10.17, 37.09], [-2.2, 5.01, 34.33], [-1.32, 1.62, 34.3], [-1.31, 11.89, 34.05], [1.15, 11.91, 34.06], [-1.79, 3.32, 32.77], [5.21, 6.9, 32.59], [1.52, 10.06, 32.56], [-5.23, 6.77, 32.43], [3.36, 7.23, 31.1], [3.39, 9.7, 31.09], [-3.54, 6.28, 30.92], [-0.05, 0.31, 30.88]], "relaxed_positions_A": [[1.2, 4.65, 7.55], [-1.22, 9.1, 7.54], [-0.01, 3.44, 8.71], [-0.0, 0.01, 9.4], [3.43, 3.44, 9.4], [-3.43, 6.87, 10.27], [-4.67, 8.11, 11.37], [4.67, 5.63, 11.37], [1.24, 4.68, 11.63], [-1.25, 9.06, 11.64], [-0.0, 3.43, 12.75], [0.0, 0.0, 13.61], [3.43, 3.43, 13.61], [-3.43, 6.87, 14.48], [-4.67, 8.1, 15.6], [4.67, 5.64, 15.6], [1.23, 4.67, 15.79], [-1.23, 9.07, 15.79], [0.0, 3.43, 16.91], [0.0, 0.0, 17.78], [3.43, 3.43, 17.78], [-3.43, 6.87, 18.64], [-4.67, 8.1, 19.76], [4.67, 5.64, 19.76], [1.23, 4.67, 19.95], [-1.23, 9.07, 19.95], [0.0, 3.43, 21.08], [0.0, 0.0, 21.94], [3.43, 3.43, 21.94], [-3.43, 6.86, 22.77], [-4.66, 8.1, 23.9], [4.67, 5.64, 23.9], [1.25, 4.66, 24.18], [-1.25, 9.07, 24.18], [0.01, 3.43, 25.29], [-6.84, 6.88, 26.17], [3.45, 3.45, 26.18], [-3.41, 6.83, 26.78], [-4.6, 8.06, 27.96], [4.65, 5.71, 27.97], [1.2, 11.52, 7.55], [-1.22, 2.23, 7.54], [-0.01, 10.31, 8.71], [-0.0, 6.88, 9.4], [-3.44, 3.44, 9.4], [3.44, 6.87, 10.27], [2.2, 8.11, 11.37], [-2.19, 5.63, 11.37], [1.24, 11.54, 11.63], [-1.25, 2.19, 11.64], [-0.0, 10.3, 12.75], [0.0, 6.87, 13.61], [3.43, 10.3, 13.61], [3.43, 6.87, 14.48], [2.2, 8.1, 15.6], [-2.2, 5.64, 15.6], [1.23, 11.53, 15.79], [-1.23, 2.2, 15.79], [0.0, 10.3, 16.91], [0.0, 6.87, 17.78], [3.43, 10.3, 17.78], [3.43, 6.87, 18.64], [2.2, 8.1, 19.76], [-2.2, 5.64, 19.76], [1.23, 11.53, 19.95], [-1.23, 2.2, 19.95], [0.0, 10.3, 21.08], [0.0, 6.87, 21.94], [3.43, 10.3, 21.94], [3.44, 6.87, 22.77], [2.19, 8.1, 23.88], [-2.2, 5.62, 23.88], [1.24, 11.55, 24.19], [-1.24, 2.19, 24.19], [-0.0, 10.3, 25.29], [-0.02, 6.85, 26.13], [3.42, 10.27, 26.16], [3.41, 6.89, 26.79], [2.15, 8.08, 27.95], [-2.18, 5.59, 27.93], [1.67, 2.03, 52.89], [-1.8, 8.05, 52.9], [1.67, 7.99, 52.68], [1.63, 5.53, 52.67], [-3.5, 8.48, 51.37], [-0.2, 8.34, 51.19], [3.5, 5.18, 51.19], [-0.07, 5.04, 51.01], [-0.55, 10.2, 49.72], [-3.01, 10.18, 49.71], [0.37, 3.34, 49.48], [-0.51, 6.75, 49.48], [1.23, 8.46, 46.67], [2.07, 5.06, 46.67], [-4.73, 8.46, 46.46], [-2.27, 8.49, 46.46], [1.65, 6.76, 45.13], [1.77, 3.45, 44.97], [-1.91, 6.62, 44.96], [-1.79, 10.19, 44.79], [-0.08, 3.81, 43.47], [-0.06, 6.27, 43.47], [-0.09, 9.74, 43.26], [3.38, 3.79, 43.26], [1.67, 2.07, 40.47], [-1.81, 8.02, 40.47], [1.66, 7.98, 40.25], [1.64, 5.53, 40.26], [-3.5, 8.48, 38.94], [-0.2, 8.34, 38.77], [3.5, 5.18, 38.77], [-0.07, 5.04, 38.59], [-0.55, 10.21, 37.28], [-3.01, 10.18, 37.28], [0.36, 3.34, 37.06], [-0.5, 6.74, 37.05], [1.21, 8.49, 34.26], [2.06, 5.05, 34.28], [-4.73, 8.47, 34.07], [-2.28, 8.5, 34.04], [1.65, 6.76, 32.76], [1.76, 3.45, 32.58], [-1.91, 6.62, 32.6], [-1.79, 10.19, 32.37], [-0.1, 3.83, 31.1], [-0.05, 6.28, 31.1], [-0.07, 9.78, 30.84], [3.35, 3.76, 30.87], [5.1, 5.47, 52.89], [1.64, 11.49, 52.9], [-1.77, 4.55, 52.68], [-1.8, 2.09, 52.67], [-0.06, 11.91, 51.37], [-3.63, 4.9, 51.19], [0.06, 1.75, 51.19], [3.36, 8.48, 51.01], [-3.98, 6.77, 49.72], [-6.45, 6.75, 49.71], [3.8, 6.78, 49.48], [2.93, 10.18, 49.48], [-2.21, 5.02, 46.67], [-1.36, 1.62, 46.67], [-1.29, 11.89, 46.46], [1.17, 11.92, 46.46], [-1.79, 3.32, 45.13], [5.21, 6.89, 44.97], [1.52, 10.06, 44.96], [-5.22, 6.76, 44.79], [3.35, 7.25, 43.47], [3.38, 9.71, 43.47], [-3.52, 6.31, 43.26], [-0.05, 0.35, 43.26], [5.1, 5.5, 40.47], [1.63, 11.46, 40.47], [-1.78, 4.55, 40.25], [-1.8, 2.09, 40.26], [-0.07, 11.92, 38.94], [-3.64, 4.9, 38.77], [0.06, 1.74, 38.77], [3.36, 8.48, 38.59], [-3.98, 6.78, 37.28], [-6.44, 6.75, 37.28], [3.8, 6.78, 37.06], [2.94, 10.18, 37.05], [-2.19, 5.02, 34.31], [-1.33, 1.61, 34.29], [-1.3, 11.88, 34.04], [1.14, 11.92, 34.05], [-1.79, 3.32, 32.77], [5.2, 6.88, 32.59], [1.53, 10.08, 32.55], [-5.23, 6.77, 32.42], [3.35, 7.24, 31.1], [3.4, 9.69, 31.09], [-3.52, 6.32, 30.92], [-0.07, 0.3, 30.88]], "largest_force_eV_per_A": 0.047}, "run_times": ["structure search with the learned potential PET-MAD and D3 (176 atoms): 464 s on 16 vCPUs (AMD EPYC).", "r²SCAN+rVV10 potentials and edges of a bulk crystal in our DFT code, 2 runs (8 to 24 atoms): 10 to 32 s each on 16 vCPUs (Intel Xeon).", "HSE06 band edges of a bulk crystal in our DFT code (8 atoms): 15 s on 16 vCPUs (Intel Xeon).", "HSE06 band edges of a bulk crystal in our DFT code (24 atoms): 33 s on 60 vCPUs (Intel Xeon).", "r²SCAN+rVV10 relaxation of a slab in our DFT code, 3 runs (80 to 176 atoms): 58 to 346 s each on 16 vCPUs (AMD EPYC).", "r²SCAN+rVV10 single point of a slab in our DFT code, 3 runs (80 to 176 atoms): 30 to 171 s each on 16 vCPUs (AMD EPYC, Intel Xeon)."]}